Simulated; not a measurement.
{"formula": "CaPd4B", "space_group": "Pnma", "property": "Bader charges", "method": {"name": "r²SCAN, with Bader's analysis of the density", "program": "our DFT code", "known_error": "In our tests on over 100 crystals, our DFT code's and VASP's mean charges of an element differed by 0.01 e in the median, and by about 0.3 e at most, in perchlorates, where our DFT code's match a calculation with all the electrons."}, "notes": ["A Bader charge is not an oxidation state: in a salt it's usually smaller, and in an alloy it also counts how the atoms share the space.", "Our own script averages the atoms' charges, and gives any maximum of the density on a bond between two like atoms of a non-metal or metalloid to those atoms.", "Electrons between the atoms, as in an electride, count as an atom's unless the density has a maximum there."], "caution": "The crystal's structure or ground state is in some doubt; see the notes after the results.", "values": {"mean_charges_e": {"Ca": 1.44, "Pd": -0.42, "B": 0.23}, "mean_basin_volumes_Å3": {"Ca": 13.7, "Pd": 18.9, "B": 7.0}}, "structure": {"cell": {"a": 6.044, "b": 5.432, "c": 11.729}, "sites": [["Ca", "4c", 0.1913, 0.25, 0.1592], ["Pd", "4c", 0.1214, 0.25, 0.7341], ["Pd", "4c", 0.4429, 0.25, 0.5561], ["Pd", "8d", 0.1613, 0.5003, 0.4113], ["B", "4c", 0.1025, 0.25, 0.553]], "relaxed_in": "r²SCAN", "starting_structure": "a guess, made by putting other elements into another crystal's structure, and relaxing or resizing it with learned potentials"}, "ground_state": {"method": "r²SCAN", "program": "our DFT code", "energy_above_hull_meV_per_atom": 31, "magnetic_order": "none"}, "notes_on_the_results": {"notes": ["The remaining notes are on the crystal's structure and ground state.", "Learned potentials relaxed some other structures of this formula and put them higher, and DFT didn't calculate them, so one may still be lower."]}, "run_times": {"this_property": ["Our DFT code, r²SCAN single point with Bader charges (24 atoms, 252 k-points): 68 s on 16 vCPUs (Intel Xeon)."]}}